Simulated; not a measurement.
{"series": "Diffusion of Cu as an interstitial along grain boundaries of TiN (rock salt)", "what_changes": "the boundary", "about": "These values are gathered from the members' own records, and the series may have further members that aren't given here. A pair of members is compared in the methods that have both. The methods disagree on it if two put it in opposite orders, each by more than any stated margin, and it's otherwise too close to tell if one is within that margin. Signs are counted likewise. A percentage is null where the mean size is within the margin. Agreement between methods doesn't show that they're right.", "quantities": [{"quantity": "migration barrier in the easiest direction, in eV", "methods_and_checks": ["r²SCAN forms and saddles in the DFT code, from a learned potential's search, with the other methods as single points on those structures, scaled to their own lattices. They're at 0 K, with one defect in a small periodic cell. Each migration barrier counts from the lowest state in its own cell, so a boundary that binds the mover can have a higher one than the crystal and still carry more. A migration barrier leaves out the cost of forming the defect. No antisites were sought. Too few measurements could be compared to pass or fail our migration barriers in conducting compounds. The mean error of r²SCAN was 1.56 eV for 3 loosely measured activation energies of guests in films of TiN (205% of their size, with all of ours too high). Such measurements disagree widely, and a film may have open gaps between its grains."], "members": [{"member": "Σ3 (111)[1-10] symmetric tilt boundary", "r²SCAN": 0.71, "PBEsol": 0.74, "RPBE": 0.58}, {"member": "Σ5 (210)[001] symmetric tilt boundary", "r²SCAN": 0.81, "PBEsol": 0.78, "RPBE": 0.68}, {"member": "Σ5 (310)[001] symmetric tilt boundary", "r²SCAN": 2.35, "PBEsol": 2.69, "RPBE": 2.25}, {"member": "Σ13 (320)[001] symmetric tilt boundary", "r²SCAN": 2.35, "PBEsol": 2.43, "RPBE": 2.07}, {"member": "Σ17 (410)[001] symmetric tilt boundary", "r²SCAN": 0.61, "PBEsol": 0.61, "RPBE": 0.43}, {"member": "Σ13 (510)[001] symmetric tilt boundary", "r²SCAN": 0.58, "PBEsol": 0.58, "RPBE": 0.41}, {"member": "Σ5 (001) twist boundary", "r²SCAN": 5.27, "PBEsol": 5.28, "RPBE": 4.76}, {"member": "Σ3 (112)[1-10] symmetric tilt boundary", "r²SCAN": 1.88, "PBEsol": 2.0, "RPBE": 1.74}, {"member": "Σ9 (221)[1-10] symmetric tilt boundary", "r²SCAN": 1.39, "PBEsol": 1.76, "RPBE": 1.36}, {"member": "Σ7 (321)[-111] symmetric tilt boundary", "r²SCAN": 2.41, "PBEsol": 2.79, "RPBE": 2.21}, {"member": "Σ11 (113)[1-10] symmetric tilt boundary", "r²SCAN": 0.83, "PBEsol": 0.68, "RPBE": 0.66}], "agreement": {"margin": 0.05, "all methods": {"on_each_member's_sign": {"agree": 11, "disagree": 0}, "on_each_pair's_order": {"agree": 49, "disagree": 1, "too_close_to_tell": 5}}, "PBEsol against r²SCAN": {"on_each_member's_sign": {"agree": 11, "disagree": 0}, "on_each_pair's_order": {"agree": 50, "disagree": 1, "too_close_to_tell": 4}, "mean_difference": 0.105, "mean_absolute_difference_as_percent_of_the_mean_size": 7.9, "mean_absolute_difference_in_changes_between_members_as_percent_of_their_mean_size": 14.1}, "RPBE against r²SCAN": {"on_each_member's_sign": {"agree": 11, "disagree": 0}, "on_each_pair's_order": {"agree": 51, "disagree": 0, "too_close_to_tell": 4}, "mean_difference": -0.185, "mean_absolute_difference_as_percent_of_the_mean_size": 10.6, "mean_absolute_difference_in_changes_between_members_as_percent_of_their_mean_size": 8.7}}}, {"quantity": "segregation energy of the lowest state, in eV (negative where it's bound)", "methods_and_checks": ["r²SCAN forms and saddles in the DFT code, from a learned potential's search, with the other methods as single points on those structures, scaled to their own lattices. They're at 0 K, with one defect in a small periodic cell. Each migration barrier counts from the lowest state in its own cell, so a boundary that binds the mover can have a higher one than the crystal and still carry more. A migration barrier leaves out the cost of forming the defect. No antisites were sought. Too few measurements could be compared to pass or fail our migration barriers in conducting compounds. The mean error of r²SCAN was 1.56 eV for 3 loosely measured activation energies of guests in films of TiN (205% of their size, with all of ours too high). Such measurements disagree widely, and a film may have open gaps between its grains. The perfect crystal's energy, from which a segregation energy counts, is corrected to a cell of 432 sites, by r²SCAN's change there, in every method. "], "members": [{"member": "Σ3 (111)[1-10] symmetric tilt boundary", "r²SCAN": -0.15, "PBEsol": -0.11, "RPBE": -0.12}, {"member": "Σ5 (210)[001] symmetric tilt boundary", "r²SCAN": -6.92, "PBEsol": -6.98, "RPBE": -6.42}, {"member": "Σ5 (310)[001] symmetric tilt boundary", "r²SCAN": -5.65, "PBEsol": -5.85, "RPBE": -5.35}, {"member": "Σ13 (320)[001] symmetric tilt boundary", "r²SCAN": -6.74, "PBEsol": -6.9, "RPBE": -6.34}, {"member": "Σ17 (410)[001] symmetric tilt boundary", "r²SCAN": -7.25, "PBEsol": -7.24, "RPBE": -6.68}, {"member": "Σ13 (510)[001] symmetric tilt boundary", "r²SCAN": -7.33, "PBEsol": -7.28, "RPBE": -6.74}, {"member": "Σ5 (001) twist boundary", "r²SCAN": -7.27, "PBEsol": -7.19, "RPBE": -6.81}, {"member": "Σ3 (112)[1-10] symmetric tilt boundary", "r²SCAN": -5.89, "PBEsol": -6.13, "RPBE": -5.64}, {"member": "Σ9 (221)[1-10] symmetric tilt boundary", "r²SCAN": -6.41, "PBEsol": -6.48, "RPBE": -6.01}, {"member": "Σ7 (321)[-111] symmetric tilt boundary", "r²SCAN": -5.74, "PBEsol": -6.0, "RPBE": -5.44}, {"member": "Σ11 (113)[1-10] symmetric tilt boundary", "r²SCAN": -7.41, "PBEsol": -7.46, "RPBE": -6.89}], "agreement": {"margin": 0.05, "all methods": {"on_each_member's_sign": {"agree": 11, "disagree": 0}, "on_each_pair's_order": {"agree": 52, "disagree": 1, "too_close_to_tell": 2}}, "PBEsol against r²SCAN": {"on_each_member's_sign": {"agree": 11, "disagree": 0}, "on_each_pair's_order": {"agree": 53, "disagree": 0, "too_close_to_tell": 2}, "mean_difference": -0.0782, "mean_absolute_difference_as_percent_of_the_mean_size": 1.8, "mean_absolute_difference_in_changes_between_members_as_percent_of_their_mean_size": 7.7}, "RPBE against r²SCAN": {"on_each_member's_sign": {"agree": 11, "disagree": 0}, "on_each_pair's_order": {"agree": 53, "disagree": 1, "too_close_to_tell": 1}, "mean_difference": 0.393, "mean_absolute_difference_as_percent_of_the_mean_size": 6.5, "mean_absolute_difference_in_changes_between_members_as_percent_of_their_mean_size": 10.2}}}, {"quantity": "migration barrier in the easiest direction less the perfect crystal's, in eV", "methods_and_checks": ["r²SCAN forms and saddles in the DFT code, from a learned potential's search, with the other methods as single points on those structures, scaled to their own lattices. They're at 0 K, with one defect in a small periodic cell. Each migration barrier counts from the lowest state in its own cell, so a boundary that binds the mover can have a higher one than the crystal and still carry more. A migration barrier leaves out the cost of forming the defect. No antisites were sought. Too few measurements could be compared to pass or fail our migration barriers in conducting compounds. The mean error of r²SCAN was 1.56 eV for 3 loosely measured activation energies of guests in films of TiN (205% of their size, with all of ours too high). Such measurements disagree widely, and a film may have open gaps between its grains."], "members": [{"member": "Σ3 (111)[1-10] symmetric tilt boundary", "r²SCAN": -0.5, "PBEsol": -0.53, "RPBE": -0.5}, {"member": "Σ5 (210)[001] symmetric tilt boundary", "r²SCAN": -0.39, "PBEsol": -0.49, "RPBE": -0.4}, {"member": "Σ5 (310)[001] symmetric tilt boundary"}, {"member": "Σ13 (320)[001] symmetric tilt boundary", "PBEsol": 1.16, "RPBE": 0.99}, {"member": "Σ17 (410)[001] symmetric tilt boundary", "r²SCAN": -0.6, "PBEsol": -0.66, "RPBE": -0.64}, {"member": "Σ13 (510)[001] symmetric tilt boundary", "r²SCAN": -0.63, "PBEsol": -0.69, "RPBE": -0.67}, {"member": "Σ5 (001) twist boundary", "r²SCAN": 4.06, "PBEsol": 4.01, "RPBE": 3.69}, {"member": "Σ3 (112)[1-10] symmetric tilt boundary", "r²SCAN": 0.68, "PBEsol": 0.73, "RPBE": 0.66}, {"member": "Σ9 (221)[1-10] symmetric tilt boundary", "r²SCAN": 0.19, "PBEsol": 0.49, "RPBE": 0.28}, {"member": "Σ7 (321)[-111] symmetric tilt boundary", "r²SCAN": 1.21, "PBEsol": 1.52, "RPBE": 1.13}, {"member": "Σ11 (113)[1-10] symmetric tilt boundary", "r²SCAN": -0.38, "PBEsol": -0.59, "RPBE": -0.42}]}, {"quantity": "activation energy of that mover's dilute flux in the easiest direction less the perfect crystal's, in eV (with the segregation energy counted)", "methods_and_checks": ["r²SCAN forms and saddles in the DFT code, from a learned potential's search, with the other methods as single points on those structures, scaled to their own lattices. They're at 0 K, with one defect in a small periodic cell. Each migration barrier counts from the lowest state in its own cell, so a boundary that binds the mover can have a higher one than the crystal and still carry more. A migration barrier leaves out the cost of forming the defect. No antisites were sought. Too few measurements could be compared to pass or fail our migration barriers in conducting compounds. The mean error of r²SCAN was 1.56 eV for 3 loosely measured activation energies of guests in films of TiN (205% of their size, with all of ours too high). Such measurements disagree widely, and a film may have open gaps between its grains. The perfect crystal's energy, from which a segregation energy counts, is corrected to a cell of 432 sites, by r²SCAN's change there, in every method. "], "members": [{"member": "Σ3 (111)[1-10] symmetric tilt boundary", "r²SCAN": -0.65, "PBEsol": -0.64, "RPBE": -0.63}, {"member": "Σ5 (210)[001] symmetric tilt boundary", "r²SCAN": -7.31, "PBEsol": -7.47, "RPBE": -6.83}, {"member": "Σ5 (310)[001] symmetric tilt boundary", "r²SCAN": -4.51, "PBEsol": -4.43, "RPBE": -4.18}, {"member": "Σ13 (320)[001] symmetric tilt boundary", "r²SCAN": -5.6, "PBEsol": -5.74, "RPBE": -5.35}, {"member": "Σ17 (410)[001] symmetric tilt boundary", "r²SCAN": -7.85, "PBEsol": -7.9, "RPBE": -7.32}, {"member": "Σ13 (510)[001] symmetric tilt boundary", "r²SCAN": -7.95, "PBEsol": -7.97, "RPBE": -7.42}, {"member": "Σ5 (001) twist boundary", "r²SCAN": -3.21, "PBEsol": -3.18, "RPBE": -3.12}, {"member": "Σ3 (112)[1-10] symmetric tilt boundary", "r²SCAN": -5.21, "PBEsol": -5.4, "RPBE": -4.98}, {"member": "Σ9 (221)[1-10] symmetric tilt boundary", "r²SCAN": -6.22, "PBEsol": -5.99, "RPBE": -5.73}, {"member": "Σ7 (321)[-111] symmetric tilt boundary", "r²SCAN": -4.54, "PBEsol": -4.48, "RPBE": -4.31}, {"member": "Σ11 (113)[1-10] symmetric tilt boundary", "r²SCAN": -7.79, "PBEsol": -8.05, "RPBE": -7.31}], "agreement": {"margin": 0.05, "all methods": {"on_each_member's_sign": {"agree": 11, "disagree": 0}, "on_each_pair's_order": {"agree": 52, "disagree": 2, "too_close_to_tell": 1}}, "PBEsol against r²SCAN": {"on_each_member's_sign": {"agree": 11, "disagree": 0}, "on_each_pair's_order": {"agree": 52, "disagree": 2, "too_close_to_tell": 1}, "mean_difference": -0.0373, "mean_absolute_difference_as_percent_of_the_mean_size": 2.0, "mean_absolute_difference_in_changes_between_members_as_percent_of_their_mean_size": 6.4}, "RPBE against r²SCAN": {"on_each_member's_sign": {"agree": 11, "disagree": 0}, "on_each_pair's_order": {"agree": 53, "disagree": 0, "too_close_to_tell": 2}, "mean_difference": 0.333, "mean_absolute_difference_as_percent_of_the_mean_size": 6.0, "mean_absolute_difference_in_changes_between_members_as_percent_of_their_mean_size": 8.1}}}]}